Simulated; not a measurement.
{"material": "C2/m Ni₃Sn₄(100) on R-3m YOF(0001)", "family": "metals on semiconductors and insulators", "design": {"substrate": "YOF", "film": "Ni3Sn4", "fit": 1}, "method": "One abrupt interface between two stoichiometric slabs in vacuum, at 0 K, with the film strained to the substrate. Indices are on the axes of each space group's standard setting. Each crystal was relaxed beforehand in r²SCAN+rVV10 in VASP. The learned potential PET-MAD ranked its faces and endings, and with D3 chose the arrangement, and but for magnetic metals and some other magnets set the film's thinning and inner displacements and each slab's far face, which DFT holds as they are. r²SCAN+rVV10 in our DFT code (PAW, 480 eV, dipole correction) relaxed up to 6 Å on each side of the interface, and the same atoms of each slab alone, for up to three pairs of endings. The values are those of the pair with the highest work of separation less the cost of its two cuts, which is the potential's less what the bare slabs gain in DFT. Band edges are those of the unstrained bulk crystals in HSE06, plus any spin–orbit shift from r²SCAN in VASP, lined up by the atoms' potentials in each slab's middle, and followed to the interface along any field there.", "check_against_measurements": {"summary": "The barriers were compared with published measurements on 249 pairs, whatever face was measured and with a pair's two barriers related by its measured gap, and were 0.45 eV off for electrons and 0.53 for holes (root mean square), with the largest misses on wide gaps. Their differences between two substrates under one metal beat predicting none, though for electrons only narrowly without the gaps of over 5 eV, but those between two metals on one substrate didn't: they were 0.44 eV off against 0.38, though 70% of those measured at 0.2 eV or more had the right sign. The works were compared with those of 62 pairs, mostly from liquid drops on ceramics or glass and then raised by 28% (the median by which the solid metals' calculated surface energies exceed their liquids' measured surface tensions), and were 0.76 J/m² too high on average, most of all on nitrides, SiC and diamond, and their differences were worse than predicting none (1.04 against 0.54 J/m²). The dipole is unchecked. Where two metals' barriers were calculated to differ by 0.65 eV or more, the measured difference was typically a third of that, so a ranking of metals is the calculation's, and may not hold in real contacts. The 25 electron barriers that were calculated at 0.6 eV or less, with 1.5 eV or more for holes, were 0.5 eV too low on average. About a fifth of the library was added after this comparison: most of its magnets, ordered alloys and semimetals, every crystal of over 24 atoms, and those with Pr, Nd or a noble gas. Eleven electron barriers with those metals, seven of them Cr's, were then 0.77 eV off, or 0.43 without Cr on BN, which was 2.2 eV too low. Three more were stopped unfinished.", "properties": {"electron barrier": {"bar": "missed, with an error in a change of substrate of 0.63 eV, against a bar of 0.40 and 1.31 for predicting no change", "least_change_taken_as_resolved": "0.65 eV"}, "hole barrier": {"bar": "missed, with an error in a change of substrate of 0.80 eV, against a bar of 0.40 and 1.71 for predicting no change", "least_change_taken_as_resolved": "0.8 eV"}}, "failed": {"a barrier's change between two metals on one substrate": "an error of 0.44 eV, against a bar of 0.40 and 0.38 for predicting no change", "work of separation": "an error in a change of 1.04 J/m², against a bar of 0.45 and 0.54 for predicting no change"}}, "known_limit": "Against measurements of liquid metals on crystals with a gap, this method's works of separation did worse than predicting no change. They are those of ideal, clean faces, and can be many times the measured ones, above all on diamond, SiC and nitrides. Our DFT code often warns that a k-mesh, which is shifted off Γ, lacks the crystal's symmetry. For 107 bulk crystals with that warning, the HSE06 gaps were within 0.1 eV of VASP's. Its effect on the slabs is untested.", "warnings": ["Nothing tests how far the two crystals would react in time, or whether this interface could be grown. Other faces, endings or oxygen contents can give very different values."], "substrate": {"formula": "YOF", "space_group": "R-3m", "lattice_lengths_A": [3.786, 3.786, 18.832], "face": "(0001)", "cells_in_the_ending": 1, "outer_planes_before_relaxing": "F, Y at 1.0 Å, O at 1.6 Å", "on_the_relaxed_bare_face": "each element's outermost atom lies at a depth of 0.0 Å for F, 1.1 Å for Y and 1.6 Å for O", "hse06_gap_eV": 6.66, "r2scan_rvv10_gap_without_spin_orbit_coupling_eV": 5.47, "spin_orbit_coupling_included": true, "bare_ionisation_energy_eV": 7.53, "bare_electron_affinity_eV": 0.87}, "film": {"formula": "Ni3Sn4", "space_group": "C2/m", "lattice_lengths_A": [12.135, 4.041, 5.201], "face": "(100)", "cells_in_the_ending": 1, "outer_planes_before_relaxing": "Ni, Sn at 0.8 Å, Sn at 2.0 Å, Ni at 2.5 Å", "on_the_relaxed_bare_face": "each element's outermost atom lies at a depth of 0.0 Å for Ni and 0.6 Å for Sn", "note": "The lattice lengths are the unstrained crystal's, and the bare levels the strained film's.", "bare_work_function_eV": 4.2}, "fit": "4 cells of Ni₃Sn₄(100) on 7 of YOF(0001), with [01-1] along [10-10], in 86.9 Å² and 182 atoms; the film is strained by +3.8% and −0.4% in the plane and −1.2% along its normal", "values": {"electron_barrier_eV": 2.56, "hole_barrier_eV": 4.1, "work_of_separation_J_per_m2": 0.58, "shortest_distance_across_A": 2.02, "interface_dipole_eV": 0.77}, "standard_errors": {}, "definitions": {"electron_barrier_eV": "The substrate's conduction edge less the Fermi level.", "hole_barrier_eV": "The Fermi level less the substrate's valence edge.", "work_of_separation_J_per_m2": "The energy to part the interface into two relaxed slabs, with the film still strained.", "shortest_distance_across_A": "The shortest distance between an atom of the substrate and one of the film.", "interface_dipole_eV": "How far joining raises the film's levels against the substrate's, from where a common vacuum level puts them."}, "search": ["the learned potential PET-MAD, with D3's dispersion, relaxed 48 placings of 3 pairs of endings, and has a work of separation of 0.78 J/m² for this one", "YOF ends, before relaxing and in one cell of its face, in F, Y at 1.0 Å, O at 1.6 Å", "Ni₃Sn₄ ends, before relaxing and in one cell of its face, in Ni, Sn at 0.8 Å, Sn at 2.0 Å, Ni at 2.5 Å"], "other_endings": ["in the same DFT with Ni₃Sn₄ ending in Sn, Ni at 0.5 Å, Ni at 1.3 Å, Sn at 1.8 Å, which ranks 0.18 J/m² behind: electron barrier 3.15 eV, hole barrier 3.51 eV, dipole +0.36 eV and work of separation 0.31 J/m², with a bare work function of 4.39 eV for Ni₃Sn₄ and Sn–F nearest across (its joined cell's furthest atom, of Ni, moved 0.32 Å)", "in the same DFT with Ni₃Sn₄ ending in Sn, Ni at 0.8 Å, Sn at 1.7 Å, Sn at 2.9 Å, which ranks 0.20 J/m² behind: electron barrier 3.11 eV, hole barrier 3.55 eV, dipole +0.38 eV and work of separation 0.29 J/m², with a bare work function of 4.37 eV for Ni₃Sn₄ and Sn–F nearest across (its joined cell's furthest atom, of Sn, moved 0.26 Å)"], "bonding": "shortest distance across 2.02 Å (Ni–F, the film's atom first); contacts within 1.17 times their covalent radii and 0.7 Å of both atoms' shortest: Ni–F 4.6 per nm² at 2.02–2.06 Å, Sn–Y 2.3 per nm² at 3.75–3.77 Å", "structure": {"cell_A": [[0.0, 6.558, 0.0], [-13.251, -3.279, 0.0], [0.0, 0.0, 43.2]], "symbols": "F Y O O Y F F Y O O Y F F Y O O Y F F Y O O Y F F Y O O Y F F Y O O Y F F Y O O Y F F Y O O Y F F Y O O Y F F Y O O Y F F Y O O Y F F Y O O Y F F Y O O Y F F Y O O Y F F Y O O Y F F Y O O Y F F Y O O Y F F Y O O Y F F Y O O Y F F Y O O Y F F Y O O Y F Sn Sn Ni Ni Sn Sn Ni Sn Sn Ni Ni Sn Sn Ni Sn Sn Ni Ni Sn Sn Ni Sn Sn Ni Ni Sn Sn Ni Sn Sn Ni Ni Sn Sn Ni Sn Sn Ni Ni Sn Sn Ni Sn Sn Ni Ni Sn Sn Ni Sn Sn Ni Ni Sn Sn Ni", "substrate_atoms": 126, "positions_from_the_learned_potential_A": [[-9.46, 1.1, 6.67], [-11.36, 2.19, 7.74], [-11.36, 0.0, 8.31], [-11.36, 2.19, 9.99], [-0.0, 0.0, 10.56], [-9.47, 1.09, 11.61], [-9.47, 3.28, 12.97], [-9.47, 1.09, 14.02], [-11.36, 2.19, 14.57], [-9.47, 1.09, 16.29], [-11.36, 2.19, 16.85], [-11.36, 0.0, 17.89], [-11.35, 2.19, 19.31], [-13.25, -3.26, 20.3], [-9.46, 1.07, 20.9], [-9.44, 3.24, 22.62], [-9.47, 1.05, 23.14], [-11.41, 2.28, 24.21], [-5.68, 1.1, 6.67], [-7.57, 2.19, 7.74], [-7.57, 0.0, 8.31], [-7.57, 2.19, 9.99], [-9.47, 3.28, 10.56], [-5.68, 1.09, 11.61], [-5.68, 3.28, 12.97], [-5.68, 1.09, 14.02], [-7.57, 2.19, 14.57], [-5.68, 1.09, 16.29], [-7.57, 2.19, 16.85], [-7.57, 0.0, 17.89], [-7.58, 2.19, 19.3], [-9.46, 3.27, 20.31], [-5.68, 1.1, 20.87], [-5.72, 3.27, 22.62], [-5.65, 1.08, 23.09], [-7.56, 2.01, 24.4], [-7.57, 4.38, 6.67], [-9.46, -1.09, 7.74], [-9.46, 3.28, 8.31], [-9.46, -1.09, 9.99], [-11.36, 0.0, 10.56], [-7.57, 4.37, 11.61], [-7.57, -0.0, 12.97], [-7.57, 4.37, 14.02], [-9.47, -1.09, 14.57], [-7.57, 4.37, 16.29], [-9.47, -1.09, 16.85], [-9.47, 3.28, 17.89], [-9.46, -1.09, 19.3], [-11.36, 0.02, 20.3], [-7.58, 4.37, 20.9], [-7.55, -0.02, 22.61], [-7.59, 4.38, 23.13], [-9.49, -1.11, 24.16], [-1.89, 1.1, 6.67], [-3.79, 2.19, 7.74], [-3.78, 0.0, 8.31], [-3.79, 2.19, 9.99], [-5.68, 3.28, 10.56], [-1.89, 1.09, 11.61], [-1.89, 3.28, 12.97], [-1.89, 1.09, 14.02], [-3.79, 2.19, 14.57], [-1.89, 1.09, 16.29], [-3.79, 2.19, 16.85], [-3.79, 0.0, 17.89], [-3.79, 2.18, 19.28], [-5.69, 3.28, 20.3], [-1.9, 1.09, 20.86], [-1.9, 3.27, 22.56], [-1.92, 1.08, 23.09], [-3.82, 2.1, 24.16], [-3.78, 4.38, 6.67], [-5.68, -1.09, 7.74], [-5.68, 3.28, 8.31], [-5.68, -1.09, 9.99], [-7.57, 0.0, 10.56], [-3.79, 4.37, 11.61], [-3.79, -0.0, 12.97], [-3.79, 4.37, 14.02], [-5.68, -1.09, 14.57], [-3.79, 4.37, 16.29], [-5.68, -1.09, 16.85], [-5.68, 3.28, 17.89], [-5.69, -1.1, 19.3], [-7.58, -0.01, 20.3], [-3.8, 4.35, 20.87], [-3.78, -0.02, 22.53], [-3.76, 4.35, 23.1], [-5.5, -1.07, 24.26], [-11.36, -2.18, 6.67], [-13.25, -1.09, 7.74], [-13.25, 3.28, 8.31], [-13.25, -1.09, 9.99], [-1.89, 3.28, 10.56], [-11.36, -2.19, 11.61], [-11.36, -0.0, 12.97], [-11.36, -2.19, 14.02], [-13.25, -1.09, 14.57], [-11.36, -2.19, 16.29], [-13.25, -1.09, 16.85], [-13.25, -3.28, 17.89], [-13.24, -1.08, 19.3], [-1.9, 3.28, 20.28], [-11.33, -2.17, 20.9], [-11.4, 0.03, 22.61], [-11.33, -2.15, 23.12], [-0.12, 2.38, 24.34], [-13.25, 1.1, 6.67], [-1.89, 5.46, 7.74], [-1.89, 3.28, 8.31], [-1.89, 5.47, 9.99], [-3.79, 0.0, 10.56], [-13.25, 1.09, 11.61], [-0.0, 6.56, 12.97], [-13.25, 1.09, 14.02], [-1.89, 5.46, 14.57], [-0.0, 4.37, 16.29], [-1.89, 5.46, 16.85], [-1.89, 3.28, 17.89], [-1.9, 5.46, 19.29], [-3.79, -0.01, 20.27], [-0.01, 4.41, 20.88], [-13.25, -3.21, 22.6], [-0.05, 4.42, 23.1], [-1.91, 5.46, 24.16], [-6.45, -0.71, 36.53], [-6.72, 2.25, 35.61], [-5.08, 4.27, 34.85], [-9.09, 2.61, 34.11], [-7.43, 4.62, 33.7], [-7.58, 1.16, 32.52], [-8.4, 3.48, 31.67], [-9.21, -0.75, 30.83], [-9.43, 2.32, 29.69], [-7.78, 4.31, 29.2], [-8.36, 0.26, 28.57], [-6.69, 2.28, 27.88], [-7.29, -1.34, 26.85], [-4.93, 5.02, 26.11], [-9.77, 1.75, 36.53], [-10.03, -1.85, 35.61], [-8.39, 0.17, 34.85], [-12.4, -1.49, 34.11], [-10.74, 0.52, 33.7], [-10.89, 3.62, 32.52], [-11.71, -0.62, 31.67], [-12.52, 1.69, 30.86], [-12.72, -1.83, 29.68], [-11.05, 0.11, 29.17], [-11.77, 2.58, 28.55], [-10.24, -2.06, 27.62], [-10.19, 0.88, 26.89], [-7.83, 1.03, 26.11], [-13.08, -2.35, 36.53], [-0.09, 3.89, 35.61], [-11.71, 2.63, 34.85], [-2.46, 4.25, 34.11], [-0.8, 6.26, 33.7], [-0.96, 2.8, 32.52], [-1.77, 5.12, 31.67], [-2.59, 0.92, 30.82], [-2.79, 3.99, 29.68], [-1.15, 5.96, 29.19], [-1.83, 1.87, 28.43], [-0.11, 3.89, 27.82], [-0.48, 0.25, 26.83], [-11.5, 2.78, 26.11], [-3.14, 3.39, 36.53], [-3.4, -0.21, 35.61], [-1.77, 1.81, 34.85], [-5.77, 0.15, 34.11], [-4.11, 2.16, 33.7], [-4.27, 5.26, 32.52], [-5.09, 1.02, 31.67], [-5.88, 3.36, 30.84], [-6.03, -0.16, 29.68], [-4.38, 1.89, 29.11], [-5.13, 4.31, 28.48], [-3.53, -0.17, 27.71], [-3.5, 3.06, 26.76], [-1.12, 2.5, 26.05]], "relaxed_positions_A": [[-9.46, 1.1, 6.67], [-11.36, 2.19, 7.74], [-11.36, 0.0, 8.31], [-11.36, 2.19, 9.99], [-0.0, 0.0, 10.56], [-9.47, 1.09, 11.61], [-9.47, 3.28, 12.97], [-9.47, 1.09, 14.02], [-11.36, 2.19, 14.57], [-9.47, 1.09, 16.29], [-11.36, 2.19, 16.85], [-11.36, 0.0, 17.89], [-11.35, 2.19, 19.27], [-13.25, -3.26, 20.31], [-9.46, 1.07, 20.89], [-9.44, 3.24, 22.6], [-9.47, 1.05, 23.16], [-11.4, 2.26, 24.14], [-5.68, 1.1, 6.67], [-7.57, 2.19, 7.74], [-7.57, 0.0, 8.31], [-7.57, 2.19, 9.99], [-9.47, 3.28, 10.56], [-5.68, 1.09, 11.61], [-5.68, 3.28, 12.97], [-5.68, 1.09, 14.02], [-7.57, 2.19, 14.57], [-5.68, 1.09, 16.29], [-7.57, 2.19, 16.85], [-7.57, 0.0, 17.89], [-7.58, 2.18, 19.26], [-9.46, 3.27, 20.33], [-5.69, 1.09, 20.86], [-5.73, 3.27, 22.59], [-5.65, 1.08, 23.1], [-7.56, 2.03, 24.33], [-7.57, 4.38, 6.67], [-9.46, -1.09, 7.74], [-9.46, 3.28, 8.31], [-9.46, -1.09, 9.99], [-11.36, 0.0, 10.56], [-7.57, 4.37, 11.61], [-7.57, 0.0, 12.97], [-7.57, 4.37, 14.02], [-9.47, -1.09, 14.57], [-7.57, 4.37, 16.29], [-9.47, -1.09, 16.85], [-9.47, 3.28, 17.89], [-9.47, -1.09, 19.26], [-11.36, 0.01, 20.32], [-7.59, 4.37, 20.88], [-7.55, -0.02, 22.58], [-7.59, 4.37, 23.16], [-9.49, -1.11, 24.06], [-1.89, 1.1, 6.67], [-3.79, 2.19, 7.74], [-3.78, 0.0, 8.31], [-3.79, 2.19, 9.99], [-5.68, 3.28, 10.56], [-1.89, 1.09, 11.61], [-1.89, 3.28, 12.97], [-1.89, 1.09, 14.02], [-3.79, 2.19, 14.57], [-1.89, 1.09, 16.29], [-3.79, 2.19, 16.85], [-3.79, 0.0, 17.89], [-3.8, 2.18, 19.25], [-5.7, 3.27, 20.31], [-1.9, 1.08, 20.84], [-1.89, 3.26, 22.53], [-1.93, 1.07, 23.11], [-3.81, 2.11, 24.03], [-3.78, 4.38, 6.67], [-5.68, -1.09, 7.74], [-5.68, 3.28, 8.31], [-5.68, -1.09, 9.99], [-7.57, 0.0, 10.56], [-3.79, 4.37, 11.61], [-3.79, 0.0, 12.97], [-3.79, 4.37, 14.02], [-5.68, -1.09, 14.57], [-3.79, 4.37, 16.29], [-5.68, -1.09, 16.85], [-5.68, 3.28, 17.89], [-5.69, -1.1, 19.26], [-7.58, -0.01, 20.31], [-3.8, 4.34, 20.85], [-3.79, -0.04, 22.5], [-3.76, 4.34, 23.11], [-5.51, -1.07, 24.19], [-11.36, -2.18, 6.67], [-13.25, -1.09, 7.74], [-13.25, 3.28, 8.31], [-13.25, -1.09, 9.99], [-1.89, 3.28, 10.56], [-11.36, -2.19, 11.61], [-11.36, 0.0, 12.97], [-11.36, -2.19, 14.02], [-13.25, -1.09, 14.57], [-11.36, -2.19, 16.29], [-13.25, -1.09, 16.85], [-13.25, -3.28, 17.89], [-13.23, -1.09, 19.27], [-1.9, 3.27, 20.29], [-11.33, -2.17, 20.89], [-11.4, 0.03, 22.59], [-11.34, -2.15, 23.14], [-0.11, 2.34, 24.27], [-13.25, 1.1, 6.67], [-1.89, 5.46, 7.74], [-1.89, 3.28, 8.31], [-1.89, 5.47, 9.99], [-3.79, 0.0, 10.56], [-13.25, 1.09, 11.61], [0.0, 6.56, 12.97], [-13.25, 1.09, 14.02], [-1.89, 5.46, 14.57], [0.0, 4.37, 16.29], [-1.89, 5.46, 16.85], [-1.89, 3.28, 17.89], [-1.89, 5.46, 19.25], [-3.79, -0.02, 20.28], [-0.01, 4.4, 20.87], [-13.25, -3.21, 22.57], [-0.05, 4.41, 23.12], [-1.92, 5.45, 24.08], [-6.41, -0.67, 36.51], [-6.67, 2.29, 35.6], [-5.04, 4.31, 34.84], [-9.04, 2.65, 34.1], [-7.38, 4.66, 33.69], [-7.54, 1.2, 32.51], [-8.36, 3.52, 31.65], [-9.17, -0.71, 30.81], [-9.39, 2.37, 29.66], [-7.74, 4.35, 29.18], [-8.34, 0.29, 28.55], [-6.65, 2.3, 27.85], [-7.29, -1.34, 26.8], [-4.89, 5.03, 26.1], [-9.72, 1.79, 36.51], [-9.99, -1.8, 35.6], [-8.35, 0.21, 34.84], [-12.36, -1.45, 34.1], [-10.7, 0.56, 33.69], [-10.85, 3.66, 32.51], [-11.67, -0.58, 31.65], [-12.48, 1.74, 30.84], [-12.68, -1.79, 29.67], [-11.02, 0.15, 29.16], [-11.75, 2.6, 28.52], [-10.23, -2.06, 27.55], [-10.21, 0.85, 26.84], [-7.84, 1.05, 26.1], [-13.04, -2.31, 36.51], [-0.05, 3.93, 35.6], [-11.66, 2.67, 34.84], [-2.42, 4.29, 34.1], [-0.76, 6.3, 33.69], [-0.91, 2.84, 32.51], [-1.73, 5.16, 31.65], [-2.54, 0.96, 30.81], [-2.76, 4.03, 29.67], [-1.12, 5.99, 29.17], [-1.79, 1.9, 28.42], [-0.07, 3.92, 27.76], [-0.52, 0.22, 26.8], [-11.52, 2.79, 26.08], [-3.1, 3.43, 36.51], [-3.36, -0.17, 35.6], [-1.72, 1.85, 34.84], [-5.73, 0.19, 34.1], [-4.07, 2.2, 33.69], [-4.23, 5.3, 32.51], [-5.04, 1.06, 31.65], [-5.85, 3.41, 30.83], [-6.01, -0.11, 29.67], [-4.35, 1.93, 29.12], [-5.11, 4.35, 28.46], [-3.52, -0.13, 27.67], [-3.51, 3.02, 26.75], [-1.13, 2.5, 26.05]], "largest_force_eV_per_A": 0.043}, "run_times": ["structure search with the learned potential PET-MAD and D3 (182 atoms): 281 s on 16 vCPUs (Intel Xeon).", "r²SCAN+rVV10 potentials and edges of a bulk crystal in our DFT code (6 atoms): 11 s on 16 vCPUs (AMD EPYC).", "HSE06 band edges of a bulk crystal in our DFT code (6 atoms): 9 s on 16 vCPUs (AMD EPYC).", "r²SCAN+rVV10 relaxation of a slab in our DFT code, 7 runs (56 to 182 atoms): 157 to 2,036 s each on 16 vCPUs (Intel Xeon).", "r²SCAN+rVV10 single point of a slab in our DFT code, 3 runs (182 atoms): 335 to 458 s each on 60 vCPUs (AMD EPYC, Intel Xeon).", "r²SCAN+rVV10 single point of a slab in our DFT code, 4 runs (56 to 126 atoms): 129 to 280 s each on 16 vCPUs (Intel Xeon)."]}